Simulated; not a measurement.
{"property": "energy of a planar fault", "host": "Al3Sc", "host_structure": "L1₂", "fault": "coherent twin boundary on (1 1 1)", "condition": "−3% of normal strain", "series": ["The coherent twin boundary on (1 1 1) in L1₂ Al3Sc, by normal strain"], "definition": "The energy is the excess over the perfect crystal, for each unit of the fault's area. The crystal is mirrored across the boundary. The strain lies along the normal, with the plane's lattice held, and the crystal free to shear. Every functional's energy is at r²SCAN's constant normal stress, and counts the work done against that, which is most of the strain's effect, so their agreement on it says little.", "method": "r²SCAN, with plane waves and PAW, in a periodic cell of 56 atoms with no vacuum, and two boundaries in its 32 Å. Its structure was searched for in the unstrained neutral crystal. The learned potential PET-MAD relaxed 4 shaken starts, and 4 in cells doubled in the plane. r²SCAN relaxed the ideal structure, the potential's lowest and a shake of the best, with the atoms and the cell's third vector free. No atom was added or removed. The best was then shaken and relaxed again with the normal strain, so a quite different form that this favours would be missed. The plane waves faded out smoothly about a cutoff of 330 eV, with Gaussian smearing of 0.2 eV, and energies are taken to zero width. It was relaxed on 7×7×2 k-points, and its energy is on 14×14×3. The DFT code's search for lower electronic states ran on each final structure, on the coarser mesh, and included magnetic ones. PBEsol, RPBE and LDA repeated it as single points on r²SCAN's structures, at 300, 300 and 300 eV. The structures were scaled by 0.996 for PBEsol, 1.013 for RPBE and 0.987 for LDA, which brings the pure host to that functional's own volume. There is no spin–orbit coupling, and no vibration or temperature. Neighbours are listed out to 3.53 Å, or to 1.22 times the nearest one's distance if that is more.", "known_errors": "Boundaries of this sort haven't been checked against measurements. Cells half as long again moved 14 faults' energies by 1.2 mJ/m² (0.5%) on average, and at most by 9 (2.5%). A search with about three times the starts changed none of 19 boundaries drawn at random. A metal's expansion is an estimate, corrected by the finer mesh's stress and a guessed stiffness, and can differ by 0.05 Å from its relaxed structure's. The effect of strain or of carriers hasn't been checked against measurements.", "fault_energy_mJ_per_m2": {"r2SCAN": 36.4, "PBEsol": 50.8, "RPBE": 31.2, "LDA": 62.1}, "agreement": "The methods agree on the sign. They span 30.9, or 68% of their mean size.", "at_the_fault_r2SCAN": {"energy_for_each_cell_of_the_plane_meV": 65.7, "area_of_that_cell_ang2": 28.93, "on_the_coarser_mesh_mJ_per_m2": 33.5, "expansion_along_the_normal_ang": -0.05, "nearest_inequivalent_atoms": [{"element": "Sc", "height_ang": -4.55, "neighbours_ang": "3 Al at 2.820, 3 Al at 2.835, 6 Al at 2.890", "bader_charge_e": 1.23}, {"element": "Al", "height_ang": -4.55, "neighbours_ang": "2 Al at 2.823, 2 Al at 2.834, 1 Sc at 2.836, 1 Sc at 2.851, 2 Al at 2.887, 2 Sc at 2.890, 2 Al at 2.892", "bader_charge_e": -0.41}, {"element": "Al", "height_ang": -2.27, "neighbours_ang": "2 Al at 2.791, 2 Sc at 2.821, 2 Al at 2.823, 2 Al at 2.884, 2 Sc at 2.890, 2 Al at 2.896", "bader_charge_e": -0.36}, {"element": "Sc", "height_ang": -2.24, "neighbours_ang": "6 Al at 2.849, 6 Al at 2.890", "bader_charge_e": 1.24}, {"element": "Al", "height_ang": 0.0, "neighbours_ang": "2 Al at 2.723, 4 Al at 2.791, 2 Sc at 2.848, 2 Sc at 2.891, 2 Al at 3.056", "bader_charge_e": -0.52}, {"element": "Sc", "height_ang": 0.0, "neighbours_ang": "6 Al at 2.821, 6 Al at 2.891", "bader_charge_e": 1.25}]}, "perfect_crystal_r2SCAN": {"space_group": "Pm-3m (221)", "unstrained_cell_to_which_the_indices_refer": {"a_ang": 4.087, "b_ang": 4.087, "c_ang": 4.087, "alpha": 90.0, "beta": 90.0, "gamma": 90.0}, "bulk_modulus_at_fixed_shape_and_sites_GPa": 94, "stress_xx_yy_zz_GPa_tension_positive": [-1.3, -1.3, -6.8], "atoms": [{"element": "Al", "neighbours_ang": "4 Al at 2.832, 2 Sc at 2.832, 4 Al at 2.890, 2 Sc at 2.890", "bader_charge_e": -0.41}, {"element": "Sc", "neighbours_ang": "6 Al at 2.832, 6 Al at 2.890", "bader_charge_e": 1.23}]}, "structure_r2SCAN": {"space_group": "P6_3/mmc (194)", "cell_ang": [[5.779, 0.0, 0.0], [2.89, 5.005, 0.0], [0.0, 0.0, 31.933]], "atoms_ang": ["Sc 2.886 1.671 1.215", "Al 7.220 4.174 1.216", "Al 5.776 1.672 1.216", "Al 4.331 4.174 1.216", "Sc -0.004 0.003 3.508", "Al 4.332 2.506 3.508", "Al 2.886 0.002 3.508", "Al 1.440 2.506 3.508", "Sc 5.776 3.340 5.821", "Al 1.438 0.836 5.784", "Al 2.886 3.343 5.784", "Al 4.334 0.836 5.784", "Al 4.247 4.222 8.056", "Al 5.776 1.575 8.056", "Al 7.304 4.222 8.056", "Sc 2.886 1.671 8.056", "Al 4.334 0.836 10.329", "Al 2.886 3.343 10.329", "Al 1.438 0.836 10.329", "Sc 5.776 3.340 10.291", "Al 1.440 2.506 12.605", "Al 2.886 0.002 12.605", "Al 4.332 2.506 12.605", "Sc -0.004 0.003 12.605", "Al 4.331 4.174 14.896", "Al 5.776 1.672 14.896", "Al 7.220 4.174 14.896", "Sc 2.886 1.671 14.897", "Al 4.330 0.838 17.183", "Al 2.886 3.339 17.183", "Al 1.442 0.838 17.183", "Sc 5.776 3.340 17.182", "Al 1.442 2.505 19.474", "Al 2.886 0.004 19.474", "Al 4.330 2.505 19.474", "Sc -0.004 0.003 19.474", "Al 4.328 4.176 21.750", "Al 5.776 1.668 21.750", "Al 7.224 4.176 21.750", "Sc 2.886 1.671 21.788", "Al 4.414 0.789 24.023", "Al 2.886 3.436 24.023", "Al 1.358 0.789 24.023", "Sc 5.776 3.340 24.023", "Sc 2.886 1.671 26.258", "Al 7.224 4.176 26.295", "Al 5.776 1.668 26.295", "Al 4.328 4.176 26.295", "Sc -0.004 0.003 28.571", "Al 4.330 2.505 28.571", "Al 2.886 0.004 28.571", "Al 1.442 2.505 28.571", "Sc 5.776 3.340 30.864", "Al 1.442 0.838 30.863", "Al 2.886 3.339 30.863", "Al 4.330 0.838 30.863"]}, "run_times": ["r²SCAN relaxation of the perfect crystal, in the DFT code (4 atoms): 14 s on 8 vCPUs (AMD EPYC).", "a search of a boundary's structures on the learned potential PET-MAD (56 atoms): 54 s on 16 vCPUs (AMD EPYC).", "r²SCAN relaxation of a fault, with single points of it and of the perfect crystal, in the DFT code (56 atoms): 358 s on 16 vCPUs (AMD EPYC).", "r²SCAN relaxation of a fault under its strain or carriers, with single points of it and of the perfect crystal, in the DFT code (56 atoms): 533 s on 16 vCPUs (Intel Xeon).", "PBEsol search for the perfect crystal's volume, in the DFT code (4 atoms): 5 s on 8 vCPUs (AMD EPYC).", "PBEsol single points on r²SCAN's structures, in the DFT code (56 atoms): 159 s on 16 vCPUs (Intel Xeon).", "RPBE search for the perfect crystal's volume, in the DFT code (4 atoms): 6 s on 8 vCPUs (AMD EPYC).", "RPBE single points on r²SCAN's structures, in the DFT code (56 atoms): 218 s on 16 vCPUs (Intel Xeon).", "LDA search for the perfect crystal's volume, in the DFT code (4 atoms): 5 s on 8 vCPUs (AMD EPYC).", "LDA single points on r²SCAN's structures, in the DFT code (56 atoms): 131 s on 16 vCPUs (Intel Xeon)."]}